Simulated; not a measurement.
{"formula": "FrCmTe4", "space_group": "P4/nbm", "property": "magnetic ground state among collinear orders", "method": {"name": "r²SCAN+rVV10", "program": "dft", "known_error": "On compounds of Ce, Yb and the actinides in our tests, it told rightly whether a magnet has a net moment or is an antiferromagnet in 29 of 41, and gave moments to 30 of 43 that have no magnetic order."}, "notes": ["The moments are spins alone, and a site's is that within a sphere whose radius is about 0.4 of its atom's shortest bond.", "The values with spin–orbit coupling rest on a further run, with no atom moved and the spins started along c. All the others leave it out.", "Nearly all the compounds of Cm and Fr from which the hull is built are copies of like elements' compounds, so a missing competing phase is likelier than usual.", "Without spin–orbit coupling, a narrow gap in r²SCAN+rVV10 of a compound of Sb, Te, Hg or Tl can be too wide as well as too narrow."], "caution": "Some of these results are doubtful; see the notes after them.", "values": {"magnetic_order": "antiferromagnetic", "kind_of_order_is_decided_in_this_method": true, "net_moment_μB_per_formula_unit": 0.0, "site_moments_μB": {"Cm": [6.9, -6.9]}, "with_spin_orbit": {"sizes_of_spin_moments_μB": {"Cm": 6.74}}, "without_it_on_the_same_k_points": {"sizes_of_spin_moments_μB": {"Cm": 6.89}}, "list_of_orders": [{"order": "the ground state's order (spins opposed in half of the Cm–Cm pairs at 4.89 Å, all at 6.91 Å and none at 9.62 Å)", "energy_meV_per_magnetic_atom": -8.6}, {"order": "spins opposed in half of the Cm–Cm pairs at 4.89 Å, all at 6.91 Å and all at 9.62 Å", "energy_meV_per_magnetic_atom": -8.6}, {"order": "spins opposed in all of the Cm–Cm pairs at 4.89 Å, none at 6.91 Å and all at 9.62 Å", "energy_meV_per_magnetic_atom": -8.1}, {"order": "spins opposed in all of the Cm–Cm pairs at 4.89 Å, none at 6.91 Å and none at 9.62 Å", "energy_meV_per_magnetic_atom": -8.0}, {"order": "parallel spins", "energy_meV_per_magnetic_atom": 0}]}, "structure": {"origin_choice": 2, "cell": {"a": 6.912, "c": 9.616}, "sites": [["Fr", "2a", 0.25, 0.25, 0], ["Cm", "2b", 0.25, 0.25, 0.5], ["Te", "8m", 0.1069, 0.8931, 0.3075]], "relaxed_in": "r²SCAN+rVV10", "starting_structure": "a guess, made by putting other elements into another crystal's structure, with its cell estimated from like compounds, by learned potentials and a fit to DFT's volumes"}, "ground_state": {"method": "r²SCAN+rVV10", "program": "dft", "energy_above_hull_meV_per_atom": 0}, "notes_on_the_results": {"notes": ["By their coarse meshes of k-points, the list's energies can be several meV off.", "Spins are opposed in half of the Cm–Cm pairs at 4.89 Å and in all at 6.91 Å. The spins form alternating (110) layers, 4.9 Å apart.", "This is the lowest state found from eight collinear starts. The list's distances and energies, per Cm, are from rougher runs with fewer k-points, on the structure relaxed from parallel spins. With the two compared states relaxed and with the full k-points, this state lies 8.4 meV per Cm below parallel spins. The list leaves out further states, from −7.0 up.", "The ground state's band edges weren't searched for again with spin–orbit coupling, so its gap with that may be too wide."]}}